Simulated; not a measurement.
{"reaction": "OsO4 + GeH4 → OsO2(GeH3O)(OH)", "what": "[3+2] addition in the gas: the H–GeH3 bond of GeH4 splits between two oxo ligands, which reduces the Os.", "about": "One reaction of two uncharged molecules in the gas. The first is a precursor for atomic layer or chemical vapour deposition, a fragment of one or the product of its earlier exchanges, and the other a co-reactant, etchant, by-product or radical that it may meet. Such reactions run where doses overlap, and are only analogues of those on a surface. The reaction was listed by rule, so the same pair may react faster in another way, and its molecules may never have been made. Each is taken as a monomer, though some, such as BH3 and many of Al's, dimerise. Formulas show which atoms are joined, and no multiple bonds.", "method": {"program": "PySCF 2.15.1, in Gaussian basis sets with density fitting. Elements beyond Kr have scalar-relativistic core potentials, and lighter ones no relativity.", "search": "The learned potential OrbMol-v2 searched each molecule's shapes, conformers and spins. It sought the path from random guesses with the bonds half made, and by drawing the free molecules together, and followed each saddle down on both sides. Isomers of one complex are taken to interconvert freely.", "structures": "The lowest few forms of each molecule and the lowest path's saddles were relaxed in ωB97X-D3(BJ), in def2-TZVP with def2-SVP on C and H. So were that path's intermediates, and the reactants' complex and the deepest one where the potential binds them by over 34 kJ/mol, in one whole spin. That functional also gave the harmonic vibrations (by finite differences), the dipoles, the Mayer bond orders and the Hirshfeld charges, whose free atoms are spherical, spin-restricted Hartree–Fock ones.", "energies": "Single points on those structures in def2-TZVPD, with no counterpoise correction. ωB97M-V is the main method, and each molecule has the spin that is lowest in it. Open shells are unrestricted, and so is a singlet saddle, pair's complex or molecule with a partly filled d shell, where ωB97X-D3(BJ) finds that lower. Those states were tested for stability only in that functional, from which the others start. The d⁰ molecules of Cr, Ru and Os were tested too, unless a doubt says otherwise, but are taken as open shells only where all four functionals prefer that by 8 kJ/mol or more, since exact exchange favours it. Other singlet molecules are restricted and untested. r²SCAN has no exact exchange, and usually puts barriers too low. Spin–orbit coupling is left out, but for the levels of free O, OH and halogen atoms, which are from separate first-order PBE0 runs in our DFT code.", "CCSD(T)": "On restricted Hartree–Fock orbitals with a frozen core, in def2-TZVPP, plus MP2's change on going to def2-QZVPP. It isn't extrapolated to a complete basis. Transition metals' outer s and p shells, and the d shells of Ga to Br and In to I, are correlated in these valence bases with no counterpoise correction, which overbinds their saddles and complexes (by up to 26 kJ/mol, or 39%, in a few tests in MP2).", "thermal_terms": "Ideal gases at 1 bar, of rigid rotors with unscaled harmonic vibrations, each in one conformer. The entropy of modes under about 100 cm⁻¹ is damped by Grimme's formula. All the methods share these terms.", "rates": "Transition-state theory from the free reactants over each saddle, with Eckart's tunnelling. That is in series with their meeting, as hard spheres 5 Å across, and with the products' parting, by detailed balance with such a meeting (or for a single product, with its falling apart at kT/h). They're forward rates, in the limit of high pressure, with any complex in a steady state. An error of 10 kJ/mol changes one eightfold at 300 °C. The shared entropies' error can be tenfold too, and isn't in the spread."}, "known_errors": ["Against measurements on small molecules, ωB97M-V missed three of our five marks. Its reaction enthalpies are off by 7 kJ/mol on average (8%) in 27 cases with no transition metal, which passed, and by 20 (24%) in 14 with one, which missed. Its 16 rates of abstraction are off threefold on average, which passed. Its 12 other rates are off twentyfold, and their changes between like cases by 106%, which missed. The worst are its only two of transition metals: Ti(NMe2)4 with NH3 is ten million times too slow, for no known reason, and Fe(CO)4 with H2, which changes spin, 20,000 times too fast. Its 20 activation energies are off by 7 kJ/mol (42%), which missed. In that order CCSD(T), which lacks that Ti case, is off by 6%, 16%, elevenfold, eightfold and 21%. Four more cases have no calculated rate. Nearly all the rates are of silanes and germanes, and none is of Mo, W, Ru, Rh or Ir, nor of an exchange between centres, a silylation, an addition to an oxo or a transfer of O.", "In 47 random cases with a rate, most of them small, a separate search from other random starts gave one over ten times higher in 1 (2%), by 300,000 times, and over ten times lower in 2.", "DFT refines only the potential's lowest saddle for a stage, unless that fails. "], "molecules": {"OsO4": {"spin": "singlet", "charges_e": ["Os +0.97"], "dipole_D": 0.0, "symmetry_number": 12}, "GeH4": {"spin": "singlet", "reacting_bonds": ["H–Ge 1.53 Å, order 0.96"], "dipole_D": 0.0, "symmetry_number": 12}, "OsO2(GeH3O)(OH)": {"spin": "singlet", "reacting_bonds": ["H–O 0.98 Å, order 0.94", "Ge–O 1.81 Å, order 0.90"], "charges_e": ["Os +0.74", "Ge +0.38"], "dipole_D": 3.17, "symmetry_number": 1}}, "the_parted_bond_in_the_product": "H–Ge 3.81 Å, order 0.00", "reaction_enthalpy_at_298_K_kJ_mol": {"ωB97M-V": -183.5, "PW6B95-D3(BJ)": -149.4, "PBE0-D3(BJ)": -139.9, "r²SCAN-D4": -86.1, "CCSD(T)": -127.9, "range": "97.4 kJ/mol, 71% of their mean size", "signs": "agree"}, "of_which_zero_point_kJ_mol": 15.5, "reaction_entropy_at_298_K_J_mol_K": -113.6, "ωB97M-V_reaction_free_energy_at_1_bar_kJ_mol": {"100 °C": -140.5, "200 °C": -128.3, "300 °C": -116.2, "400 °C": -104.2}, "paths": [{"whole_spin": "singlet", "tries": 192, "path": "The lowest found. A lower one may exist.", "stages": [{"saddle_between": "the reactants' complex and the product, by descents in DFT", "imaginary_mode_cm-1": "894i", "enthalpy_over_the_free_reactants_at_298_K_kJ_mol": {"ωB97M-V": 67.0, "PW6B95-D3(BJ)": 56.4, "PBE0-D3(BJ)": 50.4, "r²SCAN-D4": 51.0, "CCSD(T)": 63.4, "range": "16.6 kJ/mol, 29% of their mean size", "signs": "agree"}, "of_which_zero_point_kJ_mol": -0.2, "entropy_at_298_K_J_mol_K": -126.0, "parting": ["H–Ge 1.68 Å, order 0.62"], "forming": ["H–O 1.40 Å, order 0.27", "Ge–O 2.42 Å, order 0.25"], "other_bonds_between_the_two": ["Os–Ge 3.62 Å, order 0.14"], "charge_on_the_first_reactants_atoms_e": -0.09, "structure_Å": "Os 0.00 0.00 0.00; O -1.54 0.67 0.13; O 1.21 1.23 0.02; O 0.55 -0.66 1.51; O 0.25 -1.07 -1.28; Ge 2.80 1.37 1.85; H 3.42 0.93 3.19; H 1.62 0.17 1.86; H 2.27 2.80 2.00; H 3.85 1.24 0.75"}]}], "rates": {"°C": [100, 200, 300, 400], "log10_rate_constant_cm3_per_molecule_and_s": {"ωB97M-V": [-22.2, -20.1, -18.7, -17.7], "PW6B95-D3(BJ)": [-20.7, -18.9, -17.7, -16.9], "PBE0-D3(BJ)": [-19.8, -18.3, -17.2, -16.4], "r²SCAN-D4": [-19.9, -18.3, -17.2, -16.4], "CCSD(T)": [-21.7, -19.7, -18.4, -17.4], "range": [2.4, 1.8, 1.5, 1.3]}, "ωB97M-V_log10_chance_per_collision": [-12.6, -10.6, -9.3, -8.3], "ωB97M-V_limited_at_300_°C_by": "a saddle", "ωB97M-V_tunnelling_factor_at_the_highest_saddle": [1.7, 1.4, 1.2, 1.2]}, "doubts": ["A single product has to lose its energy in collisions, so at a reactor's low pressure the rate can be far lower, or the product may fall apart in another way."], "run_times": ["search over shapes, conformers and spins, with the learned potential OrbMol-v2, 3 runs (5 to 10 atoms): 10 to 51 s each on 4 vCPUs (AMD EPYC, Intel Xeon).", "ωB97X-D3(BJ) relaxations and vibrations, and single points in four functionals, in PySCF, 3 runs (5 to 10 atoms): 267 to 1,652 s each on 8 vCPUs (AMD EPYC, Intel Xeon).", "ωB97X-D3(BJ) relaxations and vibrations, and single points in four functionals, in PySCF (5 atoms): 24 s on 4 vCPUs (AMD EPYC).", "search for a reaction's path, with the learned potential OrbMol-v2, 2 runs (10 atoms): 101 to 451 s each on 16 vCPUs (AMD EPYC, Intel Xeon).", "ωB97X-D3(BJ) saddle search and vibrations, and single points in four functionals, in PySCF (10 atoms): 2,627 s on 8 vCPUs (AMD EPYC).", "CCSD(T) in a triple-zeta basis, and MP2 in that and a quadruple-zeta one, in PySCF, 2 runs (10 atoms): 1,341 to 2,050 s each on 16 vCPUs (AMD EPYC, Intel Xeon).", "CCSD(T) in a triple-zeta basis, and MP2 in that and a quadruple-zeta one, in PySCF (5 atoms): 226 s on 8 vCPUs (Intel Xeon).", "CCSD(T) in a triple-zeta basis, and MP2 in that and a quadruple-zeta one, in PySCF (5 atoms): 44 s on 4 vCPUs (AMD EPYC)."]}